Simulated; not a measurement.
{"formula": "TeS", "space_group": "P1", "property": "surface energy and band edges", "of": {"face": "(0 1 -1)", "terminations": ["Te0.5S (out of TeS), with Te at 1.47 Å beneath it as cut", "S, with 0.5 Te (out of TeS) at 0.09 Å and S at 1.87 Å beneath it as cut"]}, "method": {"name": "r²SCAN+rVV10 on a slab", "program": "dft"}, "notes": ["The cut isn't flat, but goes round some atoms.", "The cut breaks 2.1 Te–S (2.46 Å) bonds per nm², for the two new faces together.", "The slab's two sides differ, so its energy and stress are their means, and any pair of numbers is in the order of the terminations.", "The slab is bare and stoichiometric. A learned potential (PET-OMat) chose its cut.", "The values leave out spin–orbit coupling.", "The remaining notes are on the crystal's structure and ground state.", "Without spin–orbit coupling, a narrow gap in r²SCAN+rVV10 of a compound of Sb, Te, Hg or Tl can be too wide as well as too narrow.", "With spin–orbit coupling a gap in r²SCAN+rVV10 is usually too narrow, so it needn't be nearer the real one than the gap without."], "caution": "Some of these results are doubtful; see the notes after them.", "values": {"mean_surface_energy_J_per_m2": null, "ionisation_energy_eV": null, "electron_affinity_eV": null}, "structure": {"cell": {"a": 4.274, "b": 4.384, "c": 10.332, "alpha": 89.4, "beta": 89.12, "gamma": 62.41}, "sites": [["Te", "1a", 0, 0, 0], ["Te", "1a", 0.0013, 1.0016, 0.524], ["Te", "1a", 0.7335, 0.7283, 0.3352], ["S", "1a", 0.5356, 0.1928, 0.1678], ["S", "1a", 0.5262, 0.2045, 0.6948], ["S", "1a", 0.725, 0.8136, 0.8319]], "relaxed_in": "r²SCAN+rVV10", "starting_structure": "a guess, made by putting other elements into another crystal's structure, and relaxing or resizing it with learned potentials", "slab": {"atoms": 72, "thickness_A": 21.8, "surface_cell": {"a": 8.55, "b": 11.25, "gamma": 79.3}}}, "ground_state": {"method": "r²SCAN+rVV10", "program": "dft", "energy_above_hull_meV_per_atom": 38, "magnetic_order": "none"}, "notes_on_the_results": {"notes": ["As cut, the slab has an electric field inside, from a polar cut or from charge that passes between its sides, and it wasn't relaxed. Another termination of this face needn't have one. Such a field tilts a slab's levels, and makes its energy depend on its thickness. So its figures are unreliable, and none is given as a value."], "on_the_method": {"known_error": "None applies, since it gives no value."}}, "run_times": {"this_property": ["The learned potential PET-OMat, first guess at the structure, which DFT may not use (6 atoms): 12 s on 4 vCPUs (AMD EPYC).", "The learned potential PET-OMat, screening and relaxations of candidate slabs, 5 runs (at most 128 atoms): from 63 s (1 face) to 4.9 min (14 faces) on 16 vCPUs (AMD EPYC), summing to 12 min.", "r²SCAN+rVV10 single point, 27 runs: from 11 s (12 atoms, 120 k-points) to 3.0 min (72 atoms, 35 k-points, cell with vacuum) on 16 vCPUs, summing to 32 min.", "r²SCAN+rVV10 single point, 5 runs: from 12 s (6 atoms, 70 k-points) to 19 s (12 atoms, 42 k-points) on 4 vCPUs (AMD EPYC), summing to 75 s.", "r²SCAN+rVV10 relaxation in a fixed cell, 4 runs (cell with vacuum): from 59 s (48 atoms, 4 k-points, 8 steps) to 2.2 min (72 atoms, 6 k-points, 8 steps) on 16 vCPUs (AMD EPYC), summing to 6.4 min.", "r²SCAN+rVV10 single point with band energies, 2 runs (72 atoms, 12 k-points, bands at 17 k-points, cell with vacuum): 2.8 to 3.4 min each on 16 vCPUs (AMD EPYC).", "r²SCAN+rVV10 single point with band energies, 2 runs (6 atoms, bands at 1 k-point): 10 s (50 k-points) and 18 s (96 k-points) on 4 vCPUs.", "HSE06 single point with band energies (6 atoms, 96 k-points, bands at 7 k-points): 35 s on 16 vCPUs (AMD EPYC).", "HSE06 single point, 2 runs (48 atoms, 4 k-points, cell with vacuum): 97 s to 1.8 min each on 16 vCPUs (AMD EPYC).", "Together these used 16 vCPU-hours.", "These runs were for 7 cuts of its faces together."]}}